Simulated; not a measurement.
{"material": "F-43m AlAs(110) on R-3m CdCN₂(11-20)", "family": "junctions of semiconductors and insulators", "design": {"substrate": "CdCN2", "film": "AlAs", "fit": 1}, "method": "One abrupt interface between two stoichiometric slabs in vacuum, at 0 K, with the film strained to the substrate. Indices are on the axes of each space group's standard setting. Each crystal was relaxed beforehand in r²SCAN+rVV10 in VASP. The learned potential PET-MAD ranked its faces and endings, and with D3 chose the arrangement, and but for magnetic metals and some other magnets set the film's thinning and inner displacements and each slab's far face, which DFT holds as they are. r²SCAN+rVV10 in our DFT code (PAW, 480 eV, dipole correction) relaxed up to 6 Å on each side of the interface, and the same atoms of each slab alone, for up to three pairs of endings. The values are those of the pair with the highest work of separation less the cost of its two cuts, which is the potential's less what the bare slabs gain in DFT. Band edges are those of the unstrained bulk crystals in HSE06, plus any spin–orbit shift from r²SCAN in VASP, lined up by the atoms' potentials in each slab's middle, and followed to the interface along any field there.", "check_against_measurements": {"summary": "The valence offsets were compared with published measurements on 103 pairs, whatever face was measured, and the conduction offsets on 40, many of them derived from measured gaps. They were 0.91 and 0.93 eV off (root mean square). Half of the valence offsets were within 0.38 eV, but 19 missed by over 1 eV, and the worst by 3.9 eV. Sorted afterwards, those with a face that is said to be made neutral by a partly filled plane, or with a warning of a field, did no better than predicting no change, and those with a gap of over 6 eV were about 1.2 eV off. The work and the dipole are unchecked. About a fifth of the library was added after this comparison: most of its magnets, ordered alloys and semimetals, every crystal of over 24 atoms, and those with Pr, Nd or a noble gas.", "properties": {"valence offset": {"bar": "missed, with a mean error in a change of 0.92 eV, against a bar of 0.35 and 1.76 for predicting no change", "least_change_taken_as_resolved": "0.95 eV"}, "conduction offset": {"bar": "missed, with a mean error in a change of 0.70 eV, against a bar of 0.35 and 1.42 for predicting no change", "least_change_taken_as_resolved": "0.95 eV"}}}, "known_limit": "Our DFT code often warns that a k-mesh, which is shifted off Γ, lacks the crystal's symmetry. For 107 bulk crystals with that warning, the HSE06 gaps were within 0.1 eV of VASP's. Its effect on the slabs is untested.", "warnings": ["Nothing tests how far the two crystals would react in time, or whether this interface could be grown. Other faces, endings or oxygen contents can give very different values."], "substrate": {"formula": "CdCN2", "space_group": "R-3m", "lattice_lengths_A": [3.533, 3.533, 14.586], "face": "(11-20)", "cells_in_the_ending": 1, "outer_planes_before_relaxing": "CdCN₂, CdCN₂ at 1.8 Å", "on_the_relaxed_bare_face": "each element's outermost atom lies at a depth of 0.0 Å for C, 0.0 Å for N and 0.1 Å for Cd", "hse06_gap_eV": 3.6, "r2scan_rvv10_gap_without_spin_orbit_coupling_eV": 2.73, "spin_orbit_coupling_included": true, "bare_ionisation_energy_eV": 5.53, "bare_electron_affinity_eV": 1.93}, "film": {"formula": "AlAs", "space_group": "F-43m", "lattice_lengths_A": [5.667, 5.667, 5.667], "face": "(110)", "cells_in_the_ending": 1, "outer_planes_before_relaxing": "AlAs, AlAs at 2.0 Å", "on_the_relaxed_bare_face": "each element's outermost atom lies at a depth of 0.0 Å for As and 0.7 Å for Al", "note": "The lattice lengths are the unstrained crystal's, and the bare levels the strained film's.", "hse06_gap_eV": 1.98, "r2scan_rvv10_gap_without_spin_orbit_coupling_eV": 1.76, "spin_orbit_coupling_included": true, "bare_ionisation_energy_eV": 5.72, "bare_electron_affinity_eV": 3.74}, "fit": "4 cells of AlAs(110) on 3 of CdCN₂(11-20), with [1-11] along [4-40-1], in 89.3 Å² and 204 atoms; the film is strained by +1.6% and −3.3% in the plane and +0.5% along its normal", "values": {"valence_offset_eV": 1.28, "conduction_offset_eV": -0.34, "work_of_separation_J_per_m2": 1.37, "shortest_distance_across_A": 1.91, "interface_dipole_eV": 1.46, "alignment": "straddling (type I), with the lower conduction edge in AlAs and the higher valence edge in AlAs"}, "standard_errors": {}, "definitions": {"valence_offset_eV": "The film's valence edge less the substrate's.", "conduction_offset_eV": "The film's conduction edge less the substrate's.", "work_of_separation_J_per_m2": "The energy to part the interface into two relaxed slabs, with the film still strained.", "shortest_distance_across_A": "The shortest distance between an atom of the substrate and one of the film.", "interface_dipole_eV": "How far joining raises the film's levels against the substrate's, from where a common vacuum level puts them."}, "search": ["the learned potential PET-MAD, with D3's dispersion, relaxed 32 placings, and has a work of separation of 1.37 J/m² for this one", "CdCN₂ ends, before relaxing and in one cell of its face, in CdCN₂, CdCN₂ at 1.8 Å", "AlAs ends, before relaxing and in one cell of its face, in AlAs, AlAs at 2.0 Å"], "other_endings": [], "bonding": "shortest distance across 1.91 Å (Al–N, the film's atom first); contacts within 1.17 times their covalent radii and 0.7 Å of both atoms' shortest: Al–N 4.5 per nm² at 1.91–2.00 Å, As–Cd 3.4 per nm² at 2.52–2.60 Å", "structure": {"cell_A": [[-7.64, 5.643, 0.0], [-8.178, -5.643, 0.0], [0.0, 0.0, 50.4]], "symbols": "Cd C N N Cd C N N Cd C N N Cd C N N Cd C N N Cd C N N Cd C N N Cd C N N Cd C N N Cd C N N Cd C N N Cd C N N Cd C N N Cd C N N Cd C N N Cd C N N Cd C N N Cd C N N Cd C N N Cd C N N Cd C N N Cd C N N Cd C N N Cd C N N Cd C N N Cd C N N Cd C N N Cd C N N Cd C N N Cd C N N Cd C N N Cd C N N Cd C N N Al As Al As Al As Al As Al As Al As Al As Al As Al As Al As Al As Al As Al As Al As Al As Al As Al As Al As Al As Al As Al As Al As Al As Al As Al As Al As Al As Al As Al As Al As Al As Al As Al As Al As Al As Al As", "substrate_atoms": 132, "positions_from_the_learned_potential_A": [[-5.27, -0.0, 7.43], [-9.09, 2.82, 7.22], [-8.07, 3.51, 7.23], [-10.1, 2.12, 7.23], [-6.45, 2.82, 8.85], [-7.9, 0.0, 9.03], [-6.82, 0.57, 9.05], [-3.71, -0.57, 9.05], [-5.27, 0.0, 10.78], [-9.09, 2.82, 10.73], [-7.97, 3.31, 10.72], [-10.22, 2.33, 10.72], [-6.46, 2.82, 12.49], [-7.91, 0.0, 12.49], [-6.77, 0.48, 12.49], [-3.77, -0.48, 12.49], [-5.27, 0.0, 14.26], [-9.09, 2.82, 14.26], [-7.96, 3.3, 14.26], [-10.23, 2.35, 14.26], [-6.46, 2.82, 16.03], [-7.91, 0.0, 16.03], [-6.77, 0.48, 16.03], [-3.77, -0.48, 16.03], [-5.27, 0.0, 17.79], [-9.09, 2.82, 17.79], [-7.96, 3.3, 17.79], [-10.23, 2.35, 17.79], [-6.46, 2.82, 19.56], [-7.91, 0.0, 19.56], [-6.77, 0.48, 19.56], [-3.77, -0.48, 19.56], [-5.28, -0.08, 21.33], [-9.06, 2.84, 21.33], [-7.93, 3.3, 21.27], [-10.21, 2.39, 21.39], [-6.38, 2.78, 23.07], [-7.86, 0.01, 23.22], [-6.7, 0.41, 23.23], [-3.8, -0.55, 23.15], [-10.44, -0.08, 24.89], [-9.09, 3.09, 24.74], [-8.04, 3.48, 24.34], [-10.19, 2.7, 25.17], [-15.81, -0.0, 7.43], [-11.99, -2.82, 7.22], [-10.98, -2.13, 7.23], [-4.83, 2.12, 7.23], [-9.36, -2.82, 8.85], [-2.63, 0.0, 9.03], [-1.55, 0.57, 9.05], [-14.26, -0.57, 9.05], [-15.82, 0.0, 10.78], [-3.82, 2.82, 10.73], [-10.87, -2.33, 10.72], [-4.95, 2.33, 10.72], [-9.36, -2.82, 12.49], [-2.64, 0.0, 12.49], [-1.5, 0.48, 12.49], [-14.32, -0.48, 12.49], [-8.18, -5.64, 14.26], [-12.0, -2.82, 14.26], [-10.86, -2.35, 14.26], [-4.95, 2.35, 14.26], [-9.36, -2.82, 16.03], [-2.64, 0.0, 16.03], [-1.5, 0.48, 16.03], [-14.32, -0.48, 16.03], [-8.18, -5.64, 17.79], [-12.0, -2.82, 17.79], [-10.86, -2.35, 17.79], [-4.95, 2.35, 17.79], [-9.36, -2.82, 19.56], [-2.64, 0.0, 19.56], [-1.5, 0.48, 19.56], [-14.32, -0.48, 19.56], [-8.17, -5.64, 21.28], [-3.84, 2.83, 21.37], [-10.93, -2.25, 21.34], [-4.93, 2.28, 21.39], [-9.49, -2.79, 22.95], [-2.69, -0.02, 23.09], [-1.6, 0.52, 23.01], [-14.19, -0.46, 22.96], [-5.26, -0.25, 24.97], [-12.06, -2.59, 25.22], [-10.82, -2.53, 25.22], [-5.1, 2.98, 25.24], [-10.54, -0.0, 7.43], [-6.72, -2.82, 7.22], [-5.71, -2.13, 7.23], [-7.74, -3.52, 7.23], [-11.73, 2.82, 8.85], [-13.17, 0.0, 9.03], [-12.09, 0.57, 9.05], [-8.98, -0.57, 9.05], [-10.54, 0.0, 10.78], [-6.73, -2.82, 10.73], [-5.6, -2.33, 10.72], [-7.85, -3.31, 10.72], [-4.09, -2.82, 12.49], [-13.18, 0.0, 12.49], [-12.05, 0.48, 12.49], [-9.04, -0.48, 12.49], [-10.55, 0.0, 14.26], [-6.73, -2.82, 14.26], [-5.59, -2.35, 14.26], [-7.86, -3.3, 14.26], [-4.09, -2.82, 16.03], [-13.18, 0.0, 16.03], [-12.05, 0.48, 16.03], [-9.04, -0.48, 16.03], [-10.55, 0.0, 17.79], [-6.73, -2.82, 17.79], [-5.59, -2.35, 17.79], [-7.86, -3.3, 17.79], [-4.09, -2.82, 19.56], [-13.18, 0.0, 19.56], [-12.05, 0.48, 19.56], [-9.04, -0.48, 19.56], [-10.51, 0.08, 21.3], [-6.71, -2.85, 21.29], [-5.57, -2.4, 21.43], [-7.83, -3.31, 21.16], [-11.67, 2.79, 23.21], [-13.09, 0.04, 23.07], [-11.95, 0.51, 23.17], [-9.03, -0.39, 23.16], [-15.74, 0.01, 24.59], [-6.76, -2.79, 24.65], [-5.75, -2.45, 25.3], [-7.7, -3.21, 24.05], [-5.83, 1.74, 42.49], [-11.77, 0.57, 43.18], [-11.88, -0.62, 41.04], [-5.71, 3.58, 40.92], [-5.82, 2.17, 38.91], [-11.78, 0.73, 38.95], [-11.89, -0.64, 36.92], [-5.71, 3.57, 36.92], [-5.82, 2.18, 34.91], [-11.78, 0.75, 34.91], [-11.89, -0.64, 32.89], [-5.71, 3.57, 32.89], [-5.85, 2.18, 30.86], [-11.77, 0.77, 30.92], [-11.89, -0.7, 28.97], [-5.75, 3.6, 28.86], [-5.79, 2.12, 26.89], [-11.78, 0.63, 27.0], [-10.05, -3.9, 42.49], [-7.82, 0.57, 43.18], [-7.92, -0.62, 41.04], [-9.93, -2.06, 40.92], [-10.05, -3.48, 38.91], [-7.83, 0.73, 38.95], [-7.93, -0.64, 36.92], [-9.94, -2.07, 36.92], [-10.04, -3.46, 34.91], [-7.83, 0.75, 34.91], [-7.93, -0.64, 32.89], [-9.94, -2.07, 32.89], [-10.02, -3.44, 30.85], [-7.82, 0.72, 30.87], [-7.91, -0.57, 28.76], [-9.92, -2.06, 28.83], [-10.18, -3.5, 26.82], [-7.81, 0.71, 26.69], [-6.09, -3.9, 42.49], [-3.86, 0.57, 43.18], [-3.97, -0.62, 41.04], [-5.98, -2.06, 40.92], [-6.09, -3.48, 38.91], [-3.87, 0.73, 38.95], [-3.98, -0.64, 36.92], [-5.98, -2.07, 36.92], [-6.09, -3.46, 34.91], [-3.87, 0.75, 34.91], [-3.98, -0.64, 32.89], [-5.98, -2.07, 32.89], [-6.1, -3.47, 30.89], [-3.86, 0.79, 30.92], [-3.97, -0.69, 28.99], [-5.98, -2.05, 28.93], [-5.93, -3.43, 26.93], [-3.89, 0.61, 27.01], [-9.78, 1.74, 42.49], [-8.09, -5.07, 43.18], [-7.65, 5.02, 41.04], [-9.66, 3.58, 40.92], [-9.78, 2.17, 38.91], [-8.1, -4.92, 38.95], [-7.66, 5.0, 36.92], [-9.67, 3.57, 36.92], [-9.77, 2.18, 34.91], [-8.09, -4.89, 34.91], [-7.66, 5.0, 32.89], [-9.67, 3.57, 32.89], [-9.74, 2.18, 30.87], [-8.1, -4.9, 30.89], [-7.68, 5.06, 28.83], [-9.64, 3.58, 28.88], [-9.85, 2.07, 26.95], [-8.07, -4.7, 26.93]], "relaxed_positions_A": [[-5.27, -0.0, 7.43], [-9.09, 2.82, 7.22], [-8.07, 3.51, 7.23], [-10.1, 2.12, 7.23], [-6.45, 2.82, 8.85], [-7.9, 0.0, 9.03], [-6.82, 0.57, 9.05], [-3.71, -0.57, 9.05], [-5.27, 0.0, 10.78], [-9.09, 2.82, 10.73], [-7.97, 3.31, 10.72], [-10.22, 2.33, 10.72], [-6.46, 2.82, 12.49], [-7.91, 0.0, 12.49], [-6.77, 0.48, 12.49], [-3.77, -0.48, 12.49], [-5.27, 0.0, 14.26], [-9.09, 2.82, 14.26], [-7.96, 3.3, 14.26], [-10.23, 2.35, 14.26], [-6.46, 2.82, 16.03], [-7.91, 0.0, 16.03], [-6.77, 0.48, 16.03], [-3.77, -0.48, 16.03], [-5.27, 0.0, 17.79], [-9.09, 2.82, 17.79], [-7.96, 3.3, 17.79], [-10.23, 2.35, 17.79], [-6.46, 2.82, 19.56], [-7.91, 0.0, 19.56], [-6.77, 0.48, 19.56], [-3.77, -0.48, 19.56], [-5.28, -0.09, 21.33], [-9.06, 2.84, 21.3], [-7.93, 3.3, 21.24], [-10.21, 2.39, 21.38], [-6.38, 2.76, 23.07], [-7.86, -0.01, 23.17], [-6.7, 0.39, 23.19], [-3.8, -0.56, 23.13], [-10.36, -0.09, 24.93], [-9.11, 3.13, 24.71], [-8.04, 3.49, 24.28], [-10.2, 2.76, 25.18], [-15.81, -0.0, 7.43], [-11.99, -2.82, 7.22], [-10.98, -2.13, 7.23], [-4.83, 2.12, 7.23], [-9.36, -2.82, 8.85], [-2.63, 0.0, 9.03], [-1.55, 0.57, 9.05], [-14.26, -0.57, 9.05], [-15.82, 0.0, 10.78], [-3.82, 2.82, 10.73], [-10.87, -2.33, 10.72], [-4.95, 2.33, 10.72], [-9.36, -2.82, 12.49], [-2.64, 0.0, 12.49], [-1.5, 0.48, 12.49], [-14.32, -0.48, 12.49], [-8.18, -5.64, 14.26], [-12.0, -2.82, 14.26], [-10.86, -2.35, 14.26], [-4.95, 2.35, 14.26], [-9.36, -2.82, 16.03], [-2.64, 0.0, 16.03], [-1.5, 0.48, 16.03], [-14.32, -0.48, 16.03], [-8.18, -5.64, 17.79], [-12.0, -2.82, 17.79], [-10.86, -2.35, 17.79], [-4.95, 2.35, 17.79], [-9.36, -2.82, 19.56], [-2.64, 0.0, 19.56], [-1.5, 0.48, 19.56], [-14.32, -0.48, 19.56], [-8.17, -5.63, 21.3], [-3.84, 2.82, 21.36], [-10.92, -2.27, 21.34], [-4.93, 2.27, 21.38], [-9.49, -2.8, 22.98], [-2.69, -0.03, 23.06], [-1.6, 0.51, 23.0], [-14.17, -0.48, 22.94], [-5.26, -0.25, 24.97], [-12.06, -2.58, 25.16], [-10.82, -2.52, 25.19], [-5.1, 2.98, 25.21], [-10.54, -0.0, 7.43], [-6.72, -2.82, 7.22], [-5.71, -2.13, 7.23], [-7.74, -3.52, 7.23], [-11.73, 2.82, 8.85], [-13.17, 0.0, 9.03], [-12.09, 0.57, 9.05], [-8.98, -0.57, 9.05], [-10.54, 0.0, 10.78], [-6.73, -2.82, 10.73], [-5.6, -2.33, 10.72], [-7.85, -3.31, 10.72], [-4.09, -2.82, 12.49], [-13.18, 0.0, 12.49], [-12.05, 0.48, 12.49], [-9.04, -0.48, 12.49], [-10.55, 0.0, 14.26], [-6.73, -2.82, 14.26], [-5.59, -2.35, 14.26], [-7.86, -3.3, 14.26], [-4.09, -2.82, 16.03], [-13.18, 0.0, 16.03], [-12.05, 0.48, 16.03], [-9.04, -0.48, 16.03], [-10.55, 0.0, 17.79], [-6.73, -2.82, 17.79], [-5.59, -2.35, 17.79], [-7.86, -3.3, 17.79], [-4.09, -2.82, 19.56], [-13.18, 0.0, 19.56], [-12.05, 0.48, 19.56], [-9.04, -0.48, 19.56], [-10.52, 0.08, 21.31], [-6.7, -2.86, 21.26], [-5.56, -2.41, 21.41], [-7.83, -3.31, 21.13], [-11.67, 2.78, 23.25], [-13.06, 0.03, 23.05], [-11.93, 0.51, 23.16], [-9.02, -0.41, 23.14], [-15.69, -0.0, 24.62], [-6.75, -2.8, 24.59], [-5.75, -2.45, 25.27], [-7.66, -3.27, 23.99], [-5.83, 1.77, 42.49], [-11.78, 0.6, 43.18], [-11.88, -0.6, 41.04], [-5.71, 3.61, 40.92], [-5.83, 2.19, 38.91], [-11.79, 0.75, 38.96], [-11.89, -0.61, 36.92], [-5.72, 3.6, 36.92], [-5.82, 2.21, 34.91], [-11.79, 0.78, 34.91], [-11.89, -0.61, 32.9], [-5.72, 3.6, 32.89], [-5.86, 2.21, 30.87], [-11.78, 0.79, 30.91], [-11.89, -0.67, 28.97], [-5.75, 3.62, 28.85], [-5.78, 2.15, 26.89], [-11.8, 0.64, 26.97], [-10.05, -3.87, 42.49], [-7.82, 0.6, 43.18], [-7.93, -0.6, 41.04], [-9.94, -2.04, 40.92], [-10.05, -3.45, 38.91], [-7.83, 0.75, 38.96], [-7.94, -0.61, 36.92], [-9.94, -2.04, 36.92], [-10.05, -3.44, 34.91], [-7.83, 0.78, 34.91], [-7.94, -0.61, 32.9], [-9.94, -2.04, 32.89], [-10.03, -3.41, 30.86], [-7.83, 0.74, 30.85], [-7.93, -0.55, 28.74], [-9.93, -2.04, 28.81], [-10.19, -3.47, 26.81], [-7.82, 0.75, 26.65], [-6.1, -3.87, 42.49], [-3.87, 0.6, 43.18], [-3.97, -0.6, 41.04], [-5.98, -2.04, 40.92], [-6.1, -3.45, 38.91], [-3.88, 0.75, 38.96], [-3.98, -0.61, 36.92], [-5.99, -2.04, 36.92], [-6.09, -3.44, 34.91], [-3.88, 0.78, 34.91], [-3.98, -0.61, 32.9], [-5.99, -2.04, 32.89], [-6.11, -3.44, 30.9], [-3.87, 0.82, 30.92], [-3.98, -0.66, 28.99], [-5.99, -2.02, 28.92], [-5.93, -3.39, 26.93], [-3.89, 0.62, 26.98], [-9.79, 1.77, 42.49], [-8.09, -5.04, 43.18], [-7.66, 5.04, 41.04], [-9.67, 3.61, 40.92], [-9.78, 2.19, 38.91], [-8.1, -4.89, 38.96], [-7.67, 5.03, 36.92], [-9.67, 3.6, 36.92], [-9.78, 2.21, 34.91], [-8.1, -4.86, 34.91], [-7.67, 5.03, 32.9], [-9.67, 3.6, 32.89], [-9.75, 2.2, 30.88], [-8.1, -4.87, 30.89], [-7.67, 5.08, 28.85], [-9.64, 3.61, 28.87], [-9.87, 2.11, 26.96], [-8.07, -4.66, 26.94]], "largest_force_eV_per_A": 0.049}, "run_times": ["structure search with the learned potential PET-MAD and D3 (204 atoms): 783 s on 16 vCPUs (AMD EPYC).", "r²SCAN+rVV10 potentials and edges of a bulk crystal in our DFT code, 2 runs (2 to 4 atoms): 4 s each on 16 vCPUs (AMD EPYC).", "HSE06 band edges of a bulk crystal in our DFT code, 2 runs (2 to 4 atoms): 6 s each on 16 vCPUs (AMD EPYC).", "r²SCAN+rVV10 relaxation of a slab in our DFT code, 3 runs (72 to 204 atoms): 77 to 817 s each on 16 vCPUs (AMD EPYC, Intel Xeon).", "r²SCAN+rVV10 single point of a slab in our DFT code, 3 runs (72 to 204 atoms): 52 to 321 s each on 16 vCPUs (AMD EPYC)."]}